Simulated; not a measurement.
{"property": "energy of slip along a plane", "host": "TaC", "host_structure": "rock-salt", "slip": "slip by 1/6[-1 -1 2] on (1 1 1)", "series": ["The slip by 1/6[-1 -1 2] on (1 1 1) in rock-salt crystals", "Slip in rock-salt TaC"], "definition": "It's the generalised stacking-fault energy: the excess over the perfect crystal, for each unit of area, as the crystal above a plane slips on that below. Its highest value is the unstable fault energy, and isn't a dislocation's Peierls barrier. On the straight path the atoms and the cell relax only along the normal. No atom relaxes along the vector, and the plane keeps its smallest cell, so a lower route may exist.", "method": "r²SCAN, with plane waves and PAW, in a leaning periodic cell of 18 atoms with no vacuum, and one slip plane in its 23 Å. The learned potential PET-MAD mapped 77 shifts, up to 0.6 Å to either side of the straight path. It found no route over 4% lower, and r²SCAN's top fell by under 2% when it was shaken and freed sideways. The plane waves faded out smoothly about a cutoff of 390 eV, with Gaussian smearing of 0.2 eV, and energies are taken to zero width. It was relaxed on 10×10×1 k-points, and its energy is on 18×18×2. The DFT code's search for lower electronic states ran on each final structure, and included magnetic ones. PBEsol, RPBE and LDA repeated the highest points and the end as single points on r²SCAN's structures, at 390, 390 and 390 eV. The structures were scaled by 0.995 for PBEsol, 1.008 for RPBE and 0.989 for LDA, which brings the pure host to that functional's own volume. There is no spin–orbit coupling, and no vibration or temperature. Neighbours are listed out to 2.72 Å, or to 1.22 times the nearest one's distance if that is more.", "known_errors": "The energy of slip hasn't been checked against measurements. Cells half as long again moved six curves' tops by 0.3% on average. A search on a wider grid, with about four times the points, found no lower unbroken path for any of 20 curves drawn at random.", "geometry_r2SCAN": {"vector_in_the_printed_cells_ang": [-1.578, -0.911, 0.0], "its_length_ang": 1.822, "gap_between_the_atomic_planes_ang": 1.288}, "straight_path": {"highest_energy_mJ_per_m2": {"r2SCAN": 1685, "PBEsol": 1735, "RPBE": 1545, "LDA": 1792}, "agreement": "The methods agree on the sign. They span 247, or 15% of their mean size.", "its_share_of_the_vector": 0.53, "steepest_slope_r2SCAN_GPa": 27.13, "curve_r2SCAN": {"share_of_the_vector": [0.1, 0.2, 0.3, 0.4, 0.5, 0.53, 0.6, 0.7, 0.8, 0.9, 1.0], "energy_mJ_per_m2": [194, 633, 1114, 1490, 1674, 1685, 1635, 1403, 1062, 744, 606], "restoring_stress_GPa": [19.5, 27.11, 24.79, 16.0, 4.07, 0.35, -7.84, -16.62, -19.34, -13.75, 0.0], "expansion_along_the_normal_ang": [0.02, 0.06, 0.11, 0.16, 0.21, 0.22, 0.24, 0.25, 0.24, 0.22, 0.22], "shortest_distance_across_the_plane_ang": ["Ta–C 2.18", "Ta–C 2.17", "Ta–C 2.18", "Ta–C 2.20", "Ta–C 2.22", "Ta–C 2.22", "Ta–C 2.23", "Ta–C 2.24", "Ta–C 2.25", "Ta–C 2.28", "Ta–C 2.33"]}, "at_the_highest_point_r2SCAN": {"on_the_coarser_mesh_mJ_per_m2": 1719, "nearest_inequivalent_atoms": [{"element": "Ta", "height_ang": -3.3, "neighbours_ang": "3 C at 2.229, 3 C at 2.241", "bader_charge_e": 2.0}, {"element": "C", "height_ang": -2.02, "neighbours_ang": "3 Ta at 2.200, 3 Ta at 2.229", "bader_charge_e": -2.02}, {"element": "Ta", "height_ang": -0.78, "neighbours_ang": "3 C at 2.200, 2 C at 2.223", "bader_charge_e": 1.84}, {"element": "C", "height_ang": 0.78, "neighbours_ang": "2 Ta at 2.223, 3 Ta at 2.237", "bader_charge_e": -1.82}, {"element": "Ta", "height_ang": 2.08, "neighbours_ang": "3 C at 2.219, 3 C at 2.237", "bader_charge_e": 2.0}, {"element": "C", "height_ang": 3.35, "neighbours_ang": "6 Ta at 2.219", "bader_charge_e": -2.01}], "cell_ang": [[3.155, 0.0, 0.0], [1.578, 2.732, 0.0], [-0.836, -0.483, 23.407]], "atoms_ang": ["C 3.155 1.822 0.587", "Ta 1.578 0.911 1.884", "C 0.000 0.000 3.169", "Ta 3.155 1.822 4.437", "C 1.578 0.911 5.743", "Ta 0.000 0.000 7.048", "C 3.155 1.822 8.332", "Ta 1.578 0.911 9.567", "C 3.896 2.250 11.133", "Ta 2.319 1.339 12.432", "C 0.741 0.428 13.699", "Ta 3.896 2.250 14.967", "C 2.319 1.339 16.277", "Ta 0.741 0.428 17.561", "C 3.896 2.250 18.847", "Ta 2.319 1.339 20.132", "C 0.741 0.428 21.423", "Ta 3.896 2.250 22.709"]}}, "energy_at_the_straight_path's_end_mJ_per_m2": {"r2SCAN": 606, "PBEsol": 651, "RPBE": 577, "LDA": 674}, "perfect_crystal_r2SCAN": {"space_group": "Fm-3m (225)", "unstrained_cell_to_which_the_indices_refer": {"a_ang": 4.462, "b_ang": 4.462, "c_ang": 4.462, "alpha": 90.0, "beta": 90.0, "gamma": 90.0}, "bulk_modulus_at_fixed_shape_and_sites_GPa": 336, "atoms": [{"element": "C", "neighbours_ang": "6 Ta at 2.231", "bader_charge_e": -2.01}, {"element": "Ta", "neighbours_ang": "6 C at 2.231", "bader_charge_e": 2.01}]}, "run_times": ["r²SCAN relaxation of the perfect crystal, in the DFT code (2 atoms): 20 s on 8 vCPUs (AMD EPYC).", "a search of paths of slip on the learned potential PET-MAD (10 atoms): 22 s on 16 vCPUs (AMD EPYC).", "r²SCAN single points of the perfect crystal, in the DFT code (18 atoms): 137 s on 8 vCPUs (Intel Xeon).", "r²SCAN relaxations and single points along a slip, in the DFT code, 3 runs (18 atoms): 150 to 2,685 s each on 16 vCPUs (AMD EPYC, Intel Xeon).", "PBEsol search for the perfect crystal's volume, in the DFT code (2 atoms): 11 s on 8 vCPUs (AMD EPYC 9755).", "PBEsol single points on r²SCAN's structures, in the DFT code (18 atoms): 284 s on 16 vCPUs (Intel Xeon).", "RPBE search for the perfect crystal's volume, in the DFT code (2 atoms): 12 s on 8 vCPUs (AMD EPYC 9755).", "RPBE single points on r²SCAN's structures, in the DFT code (18 atoms): 167 s on 16 vCPUs (AMD EPYC).", "LDA search for the perfect crystal's volume, in the DFT code (2 atoms): 14 s on 8 vCPUs (AMD EPYC 9755).", "LDA single points on r²SCAN's structures, in the DFT code (18 atoms): 248 s on 16 vCPUs (Intel Xeon Platinum 8488C)."]}